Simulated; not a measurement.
{"reaction": "RhCp + NH3 → RhH(NH2)Cp", "what": "Oxidative addition in the gas: the metal inserts into the N–H bond of NH3.", "abbreviations": {"Cp": "cyclopentadienyl, C5H5"}, "about": "One reaction of two uncharged molecules in the gas. The first is a precursor for atomic layer or chemical vapour deposition, a fragment of one or the product of its earlier exchanges, and the other a co-reactant, etchant, by-product or radical that it may meet. Such reactions run where doses overlap, and are only analogues of those on a surface. The reaction was listed by rule, so the same pair may react faster in another way, and its molecules may never have been made. Each is taken as a monomer, though some, such as BH3 and many of Al's, dimerise. Formulas show which atoms are joined, and no multiple bonds.", "method": {"program": "PySCF 2.15.1, in Gaussian basis sets with density fitting. Elements beyond Kr have scalar-relativistic core potentials, and lighter ones no relativity.", "search": "The learned potential OrbMol-v2 searched each molecule's shapes, conformers and spins. It sought the path from random guesses with the bonds half made, and by drawing the free molecules together, and followed each saddle down on both sides. Isomers of one complex are taken to interconvert freely.", "structures": "The lowest few forms of each molecule and the lowest path's saddles were relaxed in ωB97X-D3(BJ), in def2-TZVP with def2-SVP on C and H. So were that path's intermediates, and the reactants' complex and the deepest one where the potential binds them by over 34 kJ/mol, in one whole spin. That functional also gave the harmonic vibrations (by finite differences), the dipoles, the Mayer bond orders and the Hirshfeld charges, whose free atoms are spherical, spin-restricted Hartree–Fock ones.", "energies": "Single points on those structures in def2-TZVPD, with no counterpoise correction. ωB97M-V is the main method, and each molecule has the spin that is lowest in it. Open shells are unrestricted, and so is a singlet saddle, pair's complex or molecule with a partly filled d shell, where ωB97X-D3(BJ) finds that lower. Those states were tested for stability only in that functional, from which the others start. The d⁰ molecules of Cr, Ru and Os were tested too, unless a doubt says otherwise, but are taken as open shells only where all four functionals prefer that by 8 kJ/mol or more, since exact exchange favours it. Other singlet molecules are restricted and untested. r²SCAN has no exact exchange, and usually puts barriers too low. Spin–orbit coupling is left out, but for the levels of free O, OH and halogen atoms, which are from separate first-order PBE0 runs in our DFT code.", "CCSD(T)": "On restricted Hartree–Fock orbitals with a frozen core, in def2-TZVPP, plus MP2's change on going to def2-QZVPP. It isn't extrapolated to a complete basis. Transition metals' outer s and p shells, and the d shells of Ga to Br and In to I, are correlated in these valence bases with no counterpoise correction, which overbinds their saddles and complexes (by up to 26 kJ/mol, or 39%, in a few tests in MP2).", "thermal_terms": "Ideal gases at 1 bar, of rigid rotors with unscaled harmonic vibrations, each in one conformer. The entropy of modes under about 100 cm⁻¹ is damped by Grimme's formula. All the methods share these terms.", "rates": "Transition-state theory from the free reactants over each saddle, with Eckart's tunnelling. That is in series with their meeting, as hard spheres 5 Å across, and with the products' parting, by detailed balance with such a meeting (or for a single product, with its falling apart at kT/h). They're forward rates, in the limit of high pressure, with any complex in a steady state. An error of 10 kJ/mol changes one eightfold at 300 °C. The shared entropies' error can be tenfold too, and isn't in the spread."}, "known_errors": ["Against measurements on small molecules, ωB97M-V missed three of our five marks. Its reaction enthalpies are off by 7 kJ/mol on average (8%) in 27 cases with no transition metal, which passed, and by 20 (24%) in 14 with one, which missed. Its 16 rates of abstraction are off threefold on average, which passed. Its 12 other rates are off twentyfold, and their changes between like cases by 106%, which missed. The worst are its only two of transition metals: Ti(NMe2)4 with NH3 is ten million times too slow, for no known reason, and Fe(CO)4 with H2, which changes spin, 20,000 times too fast. Its 20 activation energies are off by 7 kJ/mol (42%), which missed. In that order CCSD(T), which lacks that Ti case, is off by 6%, 16%, elevenfold, eightfold and 21%. Four more cases have no calculated rate. Nearly all the rates are of silanes and germanes, and none is of Mo, W, Ru, Rh or Ir, nor of an exchange between centres, a silylation, an addition to an oxo or a transfer of O.", "In 47 random cases with a rate, most of them small, a separate search from other random starts gave one over ten times higher in 1 (2%), by 300,000 times, and over ten times lower in 2.", "DFT refines only the potential's lowest saddle for a stage, unless that fails. "], "molecules": {"RhCp": {"spin": "triplet", "other_spins_over_it_kJ_mol": {"singlet, as one determinant that mixes spins (⟨S²⟩ is 1.01 in ωB97M-V), so the pure spin's gap can be twice this": {"ωB97M-V": 27.8, "PW6B95-D3(BJ)": 25.3, "PBE0-D3(BJ)": 26.3, "r²SCAN-D4": 24.7}}, "charges_e": ["Rh +0.23"], "dipole_D": 1.63, "symmetry_number": 5}, "NH3": {"spin": "singlet", "reacting_bonds": ["N–H 1.01 Å, order 1.00"], "charges_e": ["N -0.33"], "dipole_D": 1.7, "symmetry_number": 3}, "RhH(NH2)Cp": {"spin": "singlet", "reacting_bonds": ["Rh–N 1.88 Å, order 1.03", "Rh–H 1.56 Å, order 0.88"], "charges_e": ["Rh +0.29"], "dipole_D": 2.18, "symmetry_number": 1}}, "the_parted_bond_in_the_product": "N–H 2.31 Å, order 0.07", "reaction_enthalpy_at_298_K_kJ_mol": {"ωB97M-V": -100.9, "PW6B95-D3(BJ)": -108.0, "PBE0-D3(BJ)": -117.4, "r²SCAN-D4": -165.8, "CCSD(T)": -146.0, "range": "64.9 kJ/mol, 51% of their mean size", "signs": "agree"}, "of_which_zero_point_kJ_mol": 5.0, "reaction_entropy_at_298_K_J_mol_K": -153.9, "ωB97M-V_reaction_free_energy_at_1_bar_kJ_mol": {"100 °C": -43.2, "200 °C": -27.6, "300 °C": -12.0, "400 °C": 3.3}, "paths": [{"whole_spin": "singlet", "tries": 176, "path": "The lowest found. A lower one may exist.", "stages": [{"saddle_between": "the reactants' complex and the product, by descents in DFT", "imaginary_mode_cm-1": "1164i", "enthalpy_over_the_free_reactants_at_298_K_kJ_mol": {"ωB97M-V": 30.6, "PW6B95-D3(BJ)": 26.6, "PBE0-D3(BJ)": 17.7, "r²SCAN-D4": -15.2, "CCSD(T)": -6.5, "range": "45.8 kJ/mol, 237% of their mean size", "signs": "differ"}, "of_which_zero_point_kJ_mol": -2.4, "entropy_at_298_K_J_mol_K": -141.7, "parting": ["N–H 1.38 Å, order 0.46"], "forming": ["Rh–N 2.03 Å, order 0.54", "Rh–H 1.61 Å, order 0.54"], "charge_on_the_first_reactants_atoms_e": 0.08, "structure_Å": "Rh 0.00 0.00 0.00; C -1.26 1.38 1.52; H -1.08 1.49 2.58; C -2.19 0.55 0.92; H -2.88 -0.12 1.42; C -2.02 0.66 -0.54; H -2.64 0.14 -1.27; C -1.08 1.68 -0.82; H -0.83 2.09 -1.79; C -0.47 1.99 0.45; H 0.30 2.75 0.60; N 1.73 -0.80 0.69; H 2.08 -0.42 1.56; H 2.53 -1.16 0.17; H 1.57 0.12 -0.33"}]}, {"whole_spin": "triplet", "tries": 176, "path": "The lowest found. A lower one may exist.", "stages": [{"saddle_between": "the reactants' complex and the product, by descents on the potential, whose saddle is like this one", "imaginary_mode_cm-1": "1085i", "enthalpy_over_the_free_reactants_at_298_K_kJ_mol": {"ωB97M-V": 26.5, "PW6B95-D3(BJ)": 19.0, "PBE0-D3(BJ)": 5.7, "r²SCAN-D4": -33.5, "CCSD(T)": 0.9, "range": "60.0 kJ/mol, 350% of their mean size", "signs": "differ"}, "of_which_zero_point_kJ_mol": -5.7, "entropy_at_298_K_J_mol_K": -127.7, "parting": ["N–H 1.56 Å, order 0.40"], "forming": ["Rh–N 2.00 Å, order 0.66", "Rh–H 1.60 Å, order 0.59"], "charge_on_the_first_reactants_atoms_e": 0.07, "spin_on_them": 1.65, "structure_Å": "Rh 0.00 0.00 0.00; C 0.28 -0.60 -2.17; H 0.44 -1.64 -2.46; C -0.97 0.07 -2.11; H -1.95 -0.37 -2.33; C -0.74 1.43 -1.72; H -1.50 2.20 -1.59; C 0.66 1.59 -1.52; H 1.16 2.50 -1.22; C 1.30 0.33 -1.78; H 2.37 0.14 -1.76; N -0.62 0.13 1.89; H 0.74 0.60 1.28; H -0.26 -0.50 2.60; H -0.88 1.00 2.34"}], "lowest_complexes_found": [{"what": "the reactants' complex", "enthalpy_over_the_free_reactants_at_298_K_kJ_mol": {"ωB97M-V": -99.8, "PW6B95-D3(BJ)": -97.3, "PBE0-D3(BJ)": -105.4, "r²SCAN-D4": -119.3, "range": "22.0 kJ/mol, 21% of their mean size", "signs": "agree"}, "entropy_at_298_K_J_mol_K": -108.4, "parting": ["N–H 1.01 Å, order 0.98"], "forming": ["Rh–N 2.20 Å, order 0.34", "Rh–H 2.70 Å, order 0.00"], "charge_on_the_first_reactants_atoms_e": -0.2, "spin_on_them": 1.94}]}], "rates": {"whole_spin": "triplet", "°C": [100, 200, 300, 400], "log10_rate_constant_cm3_per_molecule_and_s": {"ωB97M-V": [-16.5, -15.7, -15.1, -14.6], "PW6B95-D3(BJ)": [-15.5, -14.9, -14.4, -14.1], "PBE0-D3(BJ)": [-13.7, -13.4, -13.2, -13.0], "r²SCAN-D4": [-9.3, -9.5, -9.9, -10.1], "CCSD(T)": [-13.1, -13.0, -12.8, -12.7], "range": [7.2, 6.2, 5.2, 4.5]}, "ωB97M-V_log10_chance_per_collision": [-7.3, -6.5, -5.9, -5.5], "ωB97M-V_limited_at_300_°C_by": "a saddle", "ωB97M-V_tunnelling_factor_at_the_highest_saddle": [2.2, 1.6, 1.4, 1.3]}, "doubts": ["A single product has to lose its energy in collisions, so at a reactor's low pressure the rate can be far lower, or the product may fall apart in another way.", "Some of these results are doubtful; see the notes after them."], "notes_on_the_results": {"doubts": ["The rate is the triplet path's, which the products in their lowest spins can reach only by a change of spin. That crossing wasn't calculated, and can make it far slower, unless they can first form in that spin at little cost."]}, "run_times": ["search over shapes, conformers and spins, with the learned potential OrbMol-v2, 3 runs (4 to 15 atoms): 12 to 102 s each on 4 vCPUs (AMD EPYC).", "ωB97X-D3(BJ) relaxations and vibrations, and single points in four functionals, in PySCF, 2 runs (11 to 15 atoms): 617 to 799 s each on 8 vCPUs (AMD EPYC).", "ωB97X-D3(BJ) relaxations and vibrations, and single points in four functionals, in PySCF (4 atoms): 16 s on 4 vCPUs (AMD EPYC).", "search for a reaction's path, with the learned potential OrbMol-v2, 4 runs (15 atoms): 226 to 496 s each on 16 vCPUs (AMD EPYC, Intel Xeon).", "ωB97X-D3(BJ) saddle search and vibrations, and single points in four functionals, in PySCF, 2 runs (15 atoms): 740 to 1,300 s each on 8 vCPUs (AMD EPYC).", "CCSD(T) in a triple-zeta basis, and MP2 in that and a quadruple-zeta one, in PySCF, 3 runs (11 to 15 atoms): 2,951 to 3,381 s each on 16 vCPUs (AMD EPYC).", "ωB97X-D3(BJ) relaxation of a complex, its vibrations, and single points in four functionals, in PySCF (15 atoms): 771 s on 8 vCPUs (AMD EPYC).", "CCSD(T) in a triple-zeta basis, and MP2 in that and a quadruple-zeta one, in PySCF (15 atoms): 10,645 s on 32 vCPUs (Intel Xeon).", "CCSD(T) in a triple-zeta basis, and MP2 in that and a quadruple-zeta one, in PySCF (4 atoms): 8 s on 4 vCPUs (AMD EPYC)."]}